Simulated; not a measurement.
{"formula": "Cs2US3", "space_group": "C2/m", "property": "effective masses", "method": {"name": "r²SCAN+rVV10 without spin–orbit coupling or phonons, as the bare bands' conductivity masses, averaged over each edge's carriers at 300 K", "program": "The DFT code and BoltzTraP2 26.3.1"}, "notes": ["A carrier's mass is the harmonic mean over directions.", "The distance to the next band is the least at one k-point, among the states within 0.1 eV of the edge.", "The moments are held in their order, which a real crystal may have lost at 300 K. Another order, even of nearly the same energy, can halve or double a heavy mass.", "Values are capped at 50 mₑ. A heavier mass is only rough, and the interpolation's noise can make it far too light.", "In reality an actinide's 5f bands are much changed by spin–orbit coupling and by correlation, which are left out, so the figures for any edge that is made of them are only a rough guide.", "The remaining notes are on the crystal's structure and ground state.", "A partly filled 5f shell has several states in r²SCAN, and a calculation can end in one that is up to 0.1 eV per atom above the lowest, with another gap and another ranking of the magnetic orders.", "The ground state's moments on uranium are the spins alone, without the orbital moments that spin–orbit coupling brings. The real moments on uranium, and their order, may be quite different, or they may vanish.", "r²SCAN puts the filled 5f levels of uranium too high and the empty ones too low, so the real gap may be much wider than r²SCAN's.", "With spin–orbit coupling a gap in r²SCAN+rVV10 is usually too narrow, so it needn't be nearer the real one than the gap without.", "r²SCAN+rVV10 can choose the wrong magnetic order, or give one to a crystal that really has none."], "caution": "Some of these results are doubtful; see the notes after them.", "structure": {"cell": {"a": 7.529, "b": 12.899, "c": 8.424, "beta": 107.53}, "sites": [["Cs", "2a", 0, 0, 0], ["Cs", "2d", 0, 0.5, 0.5], ["Cs", "4g", 0, 0.3523, 0], ["U", "4h", 0, 0.1685, 0.5], ["S", "4i", 0.1668, 0, 0.6846], ["S", "8j", 0.2382, 0.2002, 0.3056]], "relaxed_in": "r²SCAN+rVV10", "starting_structure": "a guess, made by putting other elements into another crystal's structure, and relaxing or resizing it with learned potentials"}, "values": {"electron_mass_mₑ": 14, "electron_masses_by_direction_mₑ": {"along a": 4.8, "normal to the ab plane": "over 50", "along b": "over 50"}, "electron_density_of_states_mass_mₑ": 10, "effective_density_of_conduction_states_at_300_K_per_cm3": 8.1e+20, "distance_to_the_next_conduction_band_of_its_spin_eV": 0.02, "hole_mass_mₑ": 5.3, "hole_masses_by_direction_mₑ": {"along a": 1.8, "normal to the ab plane": "over 50", "along b": "over 50"}, "hole_density_of_states_mass_mₑ": 9.3, "effective_density_of_valence_states_at_300_K_per_cm3": 7.1e+20, "distance_to_the_next_valence_band_of_its_spin_eV": 0.0}, "ground_state": {"method": "r²SCAN+rVV10", "program": "dft", "energy_above_hull_meV_per_atom": 0, "magnetic_order": "antiferromagnetic"}, "notes_on_the_results": {"notes": ["Electrons: 4.75 mₑ along a, 470 normal to the ab plane and 900 along b, with a harmonic mean of 14.0. Their density-of-states mass, with all bands and valleys, is 10.1 mₑ. At the edge's own wavevector, the next band of its spin lies 0.15 eV higher. Among the states within 0.1 eV of the edge, that vertical distance falls to about 0.02 eV.", "Holes: 1.82 mₑ along a, 58 normal to the ab plane and 490 along b, with a harmonic mean of 5.28. Their density-of-states mass, with all bands and valleys, is 9.27 mₑ. At the edge's own wavevector, the next band of its spin lies 0.21 eV lower. Among the states within 0.1 eV of the edge, that vertical distance falls to zero.", "The gap of these bands, 0.69 eV, is well under HSE06's, 2.54, so their edges may be other states than the real ones, or have other shapes.", "The magnetic cell is twice as large as the crystal's primitive cell. That folds the bands, so the next band can be the same one, brought from another wavevector."], "on_the_method": {"known_error": "We have no test on magnets or on bands as narrow as its electrons' and holes', whose masses depend strongly on the functional, and whose real carriers often hop as small polarons."}}, "run_times": {"this_property": ["r²SCAN+rVV10 single point with band energies, 6 runs (24 atoms, 48 k-points, spin-polarised): from 32 s (bands at 1 k-point) to 3.5 min (bands at 320 k-points) on 16 vCPUs (Intel Xeon), summing to 12 min.", "BoltzTraP2, band interpolation and Boltzmann transport (24 atoms, 20 bands, 471 irreducible k-points): 5 s on 4 vCPUs (AMD EPYC).", "Together these used 3.2 vCPU-hours."]}}